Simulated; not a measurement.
{"formula": "Fr3MoH8", "space_group": "I-42m", "property": "relaxed structure and formation energy", "method": {"name": "r²SCAN", "program": "dft", "known_error": "On compounds other than oxides and halides in our tests, it missed measured formation enthalpies by 0.06 eV per atom and volumes by 1.6% on average."}, "notes": ["A learned potential took the relaxation's first steps, and DFT finished it. No distortion of lower symmetry was looked for, except any that an order of spins or orbitals brings, so the crystal may be unstable against one.", "The values with spin–orbit coupling rest on a further run, with no atom moved and the spins started along c. All the others leave it out.", "The hull is built from a list of measured and predicted phases of these elements, in the same method. Most of those were relaxed by a learned potential and then loosely by DFT, which in a few left the potential's cell as it was.", "The formation energy leaves out zero-point energy, which matters with so much hydrogen.", "A label such as Fr1 counts that element's sites, in the structure's order.", "The formation energy is relative to bcc Fr (a calculated form, as the solid has never been made), bcc Mo and H₂ molecules.", "Our list of phases has no other structure of this formula, so none was compared.", "Nearly all the compounds of Fr from which the hull is built are copies of like elements' compounds, so a missing competing phase is likelier than usual.", "Francium has no stable isotope, so this crystal is radioactive.", "Its gap is called direct or indirect in the zone of the magnetic cell, which is twice as large as the crystal's primitive cell and folds its bands.", "r²SCAN can choose the wrong magnetic order, or give one to a crystal that really has none."], "caution": "Some of these results are doubtful; see the notes after them.", "values": {"formation_energy_eV_per_atom": -0.208, "energy_above_hull_meV_per_atom": 0, "band_gap_eV": 1.83, "gap_is_direct": false, "least_direct_gap_eV": 1.91, "density_g_per_cm3": 5.73, "volume_Å3_per_atom": 18.67, "magnetic_order": "antiferromagnetic", "kind_of_order_is_decided_in_this_method": true, "net_moment_μB_per_formula_unit": 0.0, "formation_energy_with_spin_orbit_eV_per_atom": -0.21, "band_gap_with_spin_orbit_eV": 1.82, "dimensions_of_bonding": 3, "is_polar": false, "nearest_neighbours_Å": {"Mo–H": 1.75, "Fr–H": 3.03}, "neighbours": {"Fr1": "8 H (4 at 3.18 and 4 at 3.26 Å)", "Fr2": "8 H (4 at 3.03 and 4 at 3.16 Å)", "Mo": "8 H (4 at 1.75 and 4 at 1.82 Å) [MoH₈ triangular dodecahedron]", "H1": "1 Mo at 1.75 Å and 3 Fr (2 at 3.03 and 1 at 3.18 Å)", "H2": "1 Mo at 1.82 Å and 3 Fr (2 at 3.16 and 1 at 3.26 Å)"}, "lowest_mixture_of_other_formulas": [{"formula": "FrH", "space_group": "Fm-3m", "share_of_atoms": 0.5, "formation_energy_eV_per_atom": -0.188, "structure_is_by_analogy": true}, {"formula": "H2", "share_of_atoms": 0.312}, {"formula": "Mo4H5", "space_group": "P-3m1", "share_of_atoms": 0.188, "formation_energy_eV_per_atom": 0.0, "structure_is_from": "our own calculations"}], "energy_above_that_mixture_meV_per_atom": -114}, "structure": {"cell": {"a": 7.065, "c": 8.978}, "sites": [["Fr", "2a", 0, 0, 0], ["Fr", "4d", 0, 0.5, 0.25], ["Mo", "2b", 0, 0, 0.5], ["H", "8i", 0.0971, 0.0971, 0.3375], ["H", "8i", 0.1765, 0.1765, 0.5506]], "relaxed_in": "r²SCAN", "before_relaxation": {"source": "a guess, made by putting other elements into another crystal's structure, with its cell estimated from like compounds, by learned potentials and a fit to DFT's volumes", "space_group": "I-42m", "cell": {"a": 6.981, "c": 8.92}, "sites": [["Fr", "2a", 0, 0, 0], ["Fr", "4d", 0, 0.5, 0.25], ["Mo", "2b", 0, 0, 0.5], ["H", "8i", 0.1016, 0.1016, 0.3358], ["H", "8i", 0.1806, 0.1806, 0.5517]]}}, "notes_on_the_results": {"notes": ["The relaxed crystal is itself among the listed phases, one built by analogy with a form of Cs₃MoH₈.", "Without a U, the gap in r²SCAN of a compound with moments on an open d shell can be several times too narrow."]}, "run_times": {"relaxation_and_ground_state": ["The learned potential PET-MAD, first guess at the structure, which DFT may not use (12 atoms): 12 s on 4 vCPUs (AMD EPYC).", "r²SCAN single point, 8 runs: from 6 s (12 atoms, 3×3×3 k-mesh, light settings) to 46 s (12 atoms, 192 k-points, spin-polarised) on 4 vCPUs, summing to 2.8 min.", "r²SCAN single point (24 atoms, 96 k-points, spin-polarised): 1.9 min on 16 vCPUs (Intel Xeon).", "r²SCAN relaxation (12 atoms, 75 k-points, spin-polarised, 5 steps): 25 s on 16 vCPUs (Intel Xeon).", "r²SCAN single point with band energies, 3 runs (24 atoms, spin-polarised): from 28 s (3×3×3 k-mesh, bands at 12 k-points) to 92 s (96 k-points, bands at 34 k-points) on 16 vCPUs (Intel Xeon), summing to 3.1 min.", "r²SCAN+SOC single point with band energies (24 atoms, 3×3×3 k-mesh, bands at 12 k-points): 2.0 min on 16 vCPUs (Intel Xeon).", "Together these used 2.2 vCPU-hours."]}}